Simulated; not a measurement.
{"material": "Fd-3m Ge(111) on P-3m1 MgAl₂C₂(0001)", "family": "junctions of semiconductors and insulators", "design": {"substrate": "MgAl2C2", "film": "Ge", "fit": 1}, "method": "One abrupt interface between two stoichiometric slabs in vacuum, at 0 K, with the film strained to the substrate. Indices are on the axes of each space group's standard setting. Each crystal was relaxed beforehand in r²SCAN+rVV10 in VASP. The learned potential PET-MAD ranked its faces and endings, and with D3 chose the arrangement, and but for magnetic metals and some other magnets set the film's thinning and inner displacements and each slab's far face, which DFT holds as they are. r²SCAN+rVV10 in our DFT code (PAW, 480 eV, dipole correction) relaxed up to 6 Å on each side of the interface, and the same atoms of each slab alone, for up to three pairs of endings. The values are those of the pair with the highest work of separation less the cost of its two cuts, which is the potential's less what the bare slabs gain in DFT. Band edges are those of the unstrained bulk crystals in HSE06, plus any spin–orbit shift from r²SCAN in VASP, lined up by the atoms' potentials in each slab's middle, and followed to the interface along any field there.", "check_against_measurements": {"summary": "The valence offsets were compared with published measurements on 103 pairs, whatever face was measured, and the conduction offsets on 40, many of them derived from measured gaps. They were 0.91 and 0.93 eV off (root mean square). Half of the valence offsets were within 0.38 eV, but 19 missed by over 1 eV, and the worst by 3.9 eV. Sorted afterwards, those with a face that is said to be made neutral by a partly filled plane, or with a warning of a field, did no better than predicting no change, and those with a gap of over 6 eV were about 1.2 eV off. The work and the dipole are unchecked. About a fifth of the library was added after this comparison: most of its magnets, ordered alloys and semimetals, every crystal of over 24 atoms, and those with Pr, Nd or a noble gas.", "properties": {"valence offset": {"bar": "missed, with a mean error in a change of 0.92 eV, against a bar of 0.35 and 1.76 for predicting no change", "least_change_taken_as_resolved": "0.95 eV"}, "conduction offset": {"bar": "missed, with a mean error in a change of 0.70 eV, against a bar of 0.35 and 1.42 for predicting no change", "least_change_taken_as_resolved": "0.95 eV"}}}, "known_limit": "Our DFT code often warns that a k-mesh, which is shifted off Γ, lacks the crystal's symmetry. For 107 bulk crystals with that warning, the HSE06 gaps were within 0.1 eV of VASP's. Its effect on the slabs is untested.", "warnings": ["Nothing tests how far the two crystals would react in time, or whether this interface could be grown. Other faces, endings or oxygen contents can give very different values."], "caution": "Some of these results are doubtful; see the notes after them.", "substrate": {"formula": "MgAl2C2", "space_group": "P-3m1", "lattice_lengths_A": [3.366, 3.366, 5.76], "face": "(0001)", "cells_in_the_ending": 1, "outer_planes_before_relaxing": "Al, C at 0.5 Å, Mg at 2.0 Å", "on_the_relaxed_bare_face": "each element's outermost atom lies at a depth of 0.0 Å for Al, 0.4 Å for C and 2.0 Å for Mg", "hse06_gap_eV": 2.53, "r2scan_rvv10_gap_without_spin_orbit_coupling_eV": 2.13, "spin_orbit_coupling_included": false, "bare_ionisation_energy_eV": 4.28, "bare_electron_affinity_eV": 1.75}, "film": {"formula": "Ge", "space_group": "Fd-3m", "lattice_lengths_A": [5.658, 5.658, 5.658], "face": "(111)", "cells_in_the_ending": 1, "outer_planes_before_relaxing": "Ge, Ge at 0.8 Å", "note": "The lattice lengths are the unstrained crystal's, and the bare levels the strained film's.", "hse06_gap_eV": 0.67, "r2scan_rvv10_gap_without_spin_orbit_coupling_eV": 0.44, "spin_orbit_coupling_included": true, "bare_ionisation_energy_eV": 5.23, "bare_electron_affinity_eV": 4.56}, "fit": "3 cells of Ge(111) on 4 of MgAl₂C₂(0001), with [11-2] along [11-20], in 39.3 Å² and 125 atoms; the film is strained by −2.9% and −2.9% in the plane and +1.7% along its normal", "values": {"valence_offset_eV": 0.85, "conduction_offset_eV": -1.01, "work_of_separation_J_per_m2": 1.52, "shortest_distance_across_A": 2.04, "interface_dipole_eV": 1.8, "alignment": "straddling (type I), with the lower conduction edge in Ge and the higher valence edge in Ge"}, "standard_errors": {}, "definitions": {"valence_offset_eV": "The film's valence edge less the substrate's.", "conduction_offset_eV": "The film's conduction edge less the substrate's.", "work_of_separation_J_per_m2": "The energy to part the interface into two relaxed slabs, with the film still strained.", "shortest_distance_across_A": "The shortest distance between an atom of the substrate and one of the film.", "interface_dipole_eV": "How far joining raises the film's levels against the substrate's, from where a common vacuum level puts them."}, "search": ["the learned potential PET-MAD, with D3's dispersion, relaxed 32 placings, and has a work of separation of 1.56 J/m² for this one", "MgAl₂C₂ ends, before relaxing and in one cell of its face, in Al, C at 0.5 Å, Mg at 2.0 Å", "Ge ends, before relaxing and in one cell of its face, in Ge, Ge at 0.8 Å", "the far face of Ge, away from the interface, is capped with hydrogen, which the count of atoms includes"], "other_endings": [], "bonding": "shortest distance across 2.04 Å (Ge–C, the film's atom first); contacts within 1.17 times their covalent radii and 0.7 Å of both atoms' shortest: Ge–C 2.5 per nm² at 2.04 Å, Ge–Al 2.5 per nm² at 2.48 Å", "structure": {"cell_A": [[6.732, 0.0, 0.0], [-3.366, 5.83, 0.0], [0.0, 0.0, 60.48]], "symbols": "Al C Mg C Al Al C Mg C Al Al C Mg C Al Al C Mg C Al Al C Mg C Al Al C Mg C Al Al C Mg C Al Al C Mg C Al Al C Mg C Al Al C Mg C Al Al C Mg C Al Al C Mg C Al Al C Mg C Al Al C Mg C Al Al C Mg C Al Al C Mg C Al Ge Ge Ge Ge Ge Ge Ge Ge Ge Ge Ge Ge Ge Ge H Ge Ge Ge Ge Ge Ge Ge Ge Ge Ge Ge Ge Ge Ge H Ge Ge Ge Ge Ge Ge Ge Ge Ge Ge Ge Ge Ge Ge H", "substrate_atoms": 80, "positions_from_the_learned_potential_A": [[1.68, 0.98, 7.14], [-0.0, 1.95, 7.57], [0.0, 0.0, 9.15], [1.68, 0.97, 10.71], [-0.0, 1.94, 11.17], [1.68, 0.97, 12.9], [0.0, 1.94, 13.37], [0.0, 0.0, 14.92], [1.68, 0.97, 16.47], [0.0, 1.94, 16.94], [1.68, 0.97, 18.66], [0.0, 1.94, 19.13], [0.0, 0.0, 20.68], [1.68, 0.97, 22.23], [0.0, 1.94, 22.7], [1.68, 0.97, 24.46], [0.01, 1.94, 24.89], [3.22, 5.75, 26.47], [1.68, 0.97, 28.92], [-0.11, 2.01, 28.62], [-0.0, 3.89, 7.14], [-1.68, 4.86, 7.57], [-1.68, 2.92, 9.15], [0.0, 3.89, 10.71], [-1.68, 4.86, 11.17], [0.0, 3.89, 12.9], [-1.68, 4.86, 13.37], [5.05, 2.92, 14.92], [0.0, 3.89, 16.47], [-1.68, 4.86, 16.94], [0.0, 3.89, 18.66], [-1.68, 4.86, 19.13], [5.05, 2.92, 20.68], [0.0, 3.89, 22.23], [-1.68, 4.86, 22.7], [-0.01, 3.88, 24.43], [-1.68, 4.87, 24.89], [5.05, 2.92, 26.47], [0.01, 3.89, 27.91], [-1.68, 4.72, 28.62], [5.05, 0.98, 7.14], [3.37, 1.95, 7.57], [3.37, 0.0, 9.15], [5.05, 0.97, 10.71], [3.37, 1.94, 11.17], [5.05, 0.97, 12.9], [3.37, 1.94, 13.37], [3.37, -0.0, 14.92], [5.05, 0.97, 16.47], [3.37, 1.94, 16.94], [5.05, 0.97, 18.66], [3.37, 1.94, 19.13], [3.37, -0.0, 20.68], [5.05, 0.97, 22.23], [3.37, 1.94, 22.7], [5.05, 0.98, 24.43], [3.36, 1.94, 24.89], [0.14, 5.75, 26.46], [5.05, 0.96, 27.91], [3.48, 2.0, 28.62], [3.37, 3.89, 7.14], [1.68, 4.86, 7.57], [1.68, 2.92, 9.15], [3.37, 3.89, 10.71], [1.68, 4.86, 11.17], [3.37, 3.89, 12.9], [1.68, 4.86, 13.37], [1.68, 2.92, 14.92], [3.37, 3.89, 16.47], [1.68, 4.86, 16.94], [3.37, 3.89, 18.66], [1.68, 4.86, 19.13], [1.68, 2.92, 20.68], [3.37, 3.89, 22.23], [1.68, 4.86, 22.7], [3.38, 3.88, 24.43], [1.68, 4.86, 24.86], [1.68, 3.08, 26.47], [3.35, 3.89, 27.91], [1.68, 4.86, 28.63], [3.93, 0.99, 51.81], [1.69, 4.88, 50.97], [1.68, 4.87, 48.53], [-0.56, 0.99, 47.66], [-0.57, 0.99, 45.21], [3.92, 0.99, 44.34], [3.92, 0.99, 41.89], [1.68, 4.87, 41.02], [1.68, 4.87, 38.57], [-0.57, 0.99, 37.7], [6.16, 0.97, 35.25], [3.91, 0.99, 34.37], [3.93, 1.0, 31.92], [1.68, 4.86, 31.09], [3.94, 1.0, 53.34], [0.57, 2.94, 51.81], [1.69, 0.99, 50.97], [1.68, 0.99, 48.53], [2.8, 2.93, 47.66], [2.8, 2.93, 45.21], [0.55, 2.93, 44.34], [0.55, 2.93, 41.89], [1.68, 0.99, 41.02], [1.68, 0.99, 38.57], [2.8, 2.93, 37.7], [2.8, 2.94, 35.25], [0.55, 2.91, 34.37], [0.54, 2.92, 31.92], [1.68, 0.98, 30.96], [0.57, 2.94, 53.34], [-2.8, 4.88, 51.81], [-1.68, 2.94, 50.97], [-1.68, 2.93, 48.53], [-0.56, 4.87, 47.66], [-0.57, 4.87, 45.21], [-2.81, 4.87, 44.34], [-2.81, 4.87, 41.89], [-1.69, 2.93, 41.02], [-1.69, 2.93, 38.57], [-0.57, 4.87, 37.7], [-0.55, 4.87, 35.25], [-2.79, 4.87, 34.37], [3.93, 4.85, 31.92], [-1.69, 2.92, 30.92], [-2.8, 4.88, 53.34]], "relaxed_positions_A": [[1.68, 0.98, 7.14], [-0.0, 1.95, 7.57], [0.0, 0.0, 9.15], [1.68, 0.97, 10.71], [-0.0, 1.94, 11.17], [1.68, 0.97, 12.9], [0.0, 1.94, 13.37], [0.0, 0.0, 14.92], [1.68, 0.97, 16.47], [0.0, 1.94, 16.94], [1.68, 0.97, 18.66], [0.0, 1.94, 19.13], [0.0, 0.0, 20.68], [1.68, 0.97, 22.23], [0.0, 1.94, 22.7], [1.68, 0.97, 24.46], [0.0, 1.94, 24.89], [3.22, 5.75, 26.47], [1.68, 0.97, 28.91], [-0.12, 2.02, 28.62], [-0.0, 3.89, 7.14], [-1.68, 4.86, 7.57], [-1.68, 2.92, 9.15], [0.0, 3.89, 10.71], [-1.68, 4.86, 11.17], [0.0, 3.89, 12.9], [-1.68, 4.86, 13.37], [5.05, 2.92, 14.92], [0.0, 3.89, 16.47], [-1.68, 4.86, 16.94], [0.0, 3.89, 18.66], [-1.68, 4.86, 19.13], [5.05, 2.92, 20.68], [0.0, 3.89, 22.23], [-1.68, 4.86, 22.7], [-0.01, 3.88, 24.43], [-1.68, 4.86, 24.89], [5.05, 2.92, 26.47], [0.01, 3.89, 27.9], [-1.69, 4.72, 28.62], [5.05, 0.98, 7.14], [3.37, 1.95, 7.57], [3.37, 0.0, 9.15], [5.05, 0.97, 10.71], [3.37, 1.94, 11.17], [5.05, 0.97, 12.9], [3.37, 1.94, 13.37], [3.37, 0.0, 14.92], [5.05, 0.97, 16.47], [3.37, 1.94, 16.94], [5.05, 0.97, 18.66], [3.37, 1.94, 19.13], [3.37, 0.0, 20.68], [5.05, 0.97, 22.23], [3.37, 1.94, 22.7], [5.05, 0.98, 24.43], [3.36, 1.94, 24.89], [0.14, 5.75, 26.47], [5.05, 0.96, 27.9], [3.48, 2.01, 28.62], [3.37, 3.89, 7.14], [1.68, 4.86, 7.57], [1.68, 2.92, 9.15], [3.37, 3.89, 10.71], [1.68, 4.86, 11.17], [3.37, 3.89, 12.9], [1.68, 4.86, 13.37], [1.68, 2.92, 14.92], [3.37, 3.89, 16.47], [1.68, 4.86, 16.94], [3.37, 3.89, 18.66], [1.68, 4.86, 19.13], [1.68, 2.92, 20.68], [3.37, 3.89, 22.23], [1.68, 4.86, 22.7], [3.38, 3.88, 24.43], [1.68, 4.86, 24.87], [1.68, 3.08, 26.47], [3.35, 3.89, 27.9], [1.68, 4.86, 28.61], [3.94, 0.99, 51.79], [1.69, 4.87, 50.96], [1.69, 4.87, 48.52], [-0.56, 0.98, 47.65], [-0.56, 0.98, 45.2], [3.93, 0.98, 44.33], [3.93, 0.98, 41.88], [1.68, 4.87, 41.01], [1.68, 4.87, 38.56], [-0.56, 0.98, 37.69], [6.16, 0.97, 35.25], [3.91, 0.99, 34.37], [3.92, 0.99, 31.94], [1.68, 4.87, 31.09], [3.94, 0.99, 53.33], [0.57, 2.93, 51.79], [1.69, 0.99, 50.96], [1.69, 0.98, 48.52], [2.81, 2.92, 47.65], [2.8, 2.92, 45.2], [0.56, 2.92, 44.33], [0.56, 2.92, 41.88], [1.68, 0.98, 41.01], [1.68, 0.98, 38.56], [2.8, 2.92, 37.69], [2.8, 2.93, 35.25], [0.55, 2.91, 34.37], [0.54, 2.91, 31.94], [1.68, 0.98, 30.95], [0.58, 2.93, 53.33], [-2.8, 4.87, 51.79], [-1.67, 2.93, 50.96], [-1.68, 2.93, 48.52], [-0.56, 4.87, 47.65], [-0.56, 4.87, 45.2], [-2.81, 4.87, 44.33], [-2.81, 4.87, 41.88], [-1.69, 2.92, 41.01], [-1.69, 2.92, 38.56], [-0.56, 4.87, 37.69], [-0.56, 4.86, 35.25], [-2.79, 4.87, 34.38], [3.93, 4.85, 31.94], [-1.68, 2.92, 30.94], [-2.79, 4.88, 53.33]], "largest_force_eV_per_A": 0.031}, "notes_on_the_results": {"warnings": ["Alone, the slab of Ge has states deep in its gap, as a face that isn't fully reconstructed does. Its bare levels, the dipole and the work may therefore be far from a real surface's, and so may the line-up where the crystals hardly bond.", "The joined cell has next to no gap in r²SCAN, so the offsets depend on how the states there are filled."]}, "run_times": ["structure search with the learned potential PET-MAD and D3 (125 atoms): 181 s on 16 vCPUs (AMD EPYC).", "r²SCAN+rVV10 potentials and edges of a bulk crystal in our DFT code, 2 runs (2 to 5 atoms): 3 to 4 s each on 16 vCPUs (AMD EPYC).", "HSE06 band edges of a bulk crystal in our DFT code, 2 runs (2 to 5 atoms): 4 to 6 s each on 16 vCPUs (AMD EPYC).", "r²SCAN+rVV10 relaxation of a slab in our DFT code, 3 runs (45 to 125 atoms): 57 to 296 s each on 16 vCPUs (AMD EPYC, Intel Xeon).", "r²SCAN+rVV10 single point of a slab in our DFT code, 3 runs (45 to 125 atoms): 25 to 158 s each on 16 vCPUs (AMD EPYC)."]}